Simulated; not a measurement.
{"series": "Adsorption of compounds of W on hydroxylated wurtzite ZnO(10-10), with 3.0 terminal OH, 3.0 bridging OH and 3.0 H₂O per nm²", "what_changes": "the ligands", "about": "These values are gathered from the members' own records, and the series may have further members that aren't given here. A pair of members is compared in the methods that have both. The methods disagree on it if two put it in opposite orders, each by more than any stated margin, and it's otherwise too close to tell if one is within that margin. Signs are counted likewise. A percentage is null where the mean size is within the margin. Agreement between methods doesn't show that they're right.", "quantities": [{"quantity": "adsorption energy, in eV", "methods_and_checks": ["Plane-wave PAW DFT, with one adsorbate in a periodic slab's cell. A learned potential proposed the poses, r²SCAN+rVV10 relaxed the best, and the other functionals took its lowest structure, which they relaxed again on metals and left as it was elsewhere, so another form may be lower in them. Each value is for the lowest structure found in which the adsorbate stays whole, counted from the clean slab and the free adsorbate, and is negative for binding. A member that reacted in every start, or in effect in its lowest structure, is missing. Reactions weren't searched for and no barrier was calculated, so a member with no remark on a lower product may be only metastable too. Members can also differ in their cell, as each one's coverage shows, and unlike surfaces in their slab's thickness and in how fully they're ended."], "members": [{"member": "WCl5", "note": "0.7 per nm²; W bonded to the surface's O at 1.77 Å, hydrogen-bonded, with 2 O–H bonds of the slab opened; its class is unchecked against measurements", "r²SCAN+rVV10": -3.05, "rev-vdW-DF2": -2.54, "RPBE-D3": -2.65, "HSE06-D3": -3.21, "ωB97M-V": -3.26}, {"member": "WF6", "note": "0.7 per nm²; W bonded to the surface's O at 1.77 Å, hydrogen-bonded, with 2 O–H bonds of the slab opened; its class is unchecked against measurements", "r²SCAN+rVV10": -1.82, "rev-vdW-DF2": -1.26, "RPBE-D3": -1.05, "HSE06-D3": -1.69, "ωB97M-V": -1.89}, {"member": "W(CO)6", "note": "0.7 per nm²; no bond to the surface; its class is unchecked against measurements", "r²SCAN+rVV10": -0.58, "rev-vdW-DF2": -0.39, "RPBE-D3": -0.5, "HSE06-D3": -0.6, "ωB97M-V": -0.58}], "agreement": {"margin": 0.05, "all methods": {"on_each_member's_sign": {"agree": 3, "disagree": 0}, "on_each_pair's_order": {"agree": 3, "disagree": 0}}, "rev-vdW-DF2 against r²SCAN+rVV10": {"on_each_member's_sign": {"agree": 3, "disagree": 0}, "on_each_pair's_order": {"agree": 3, "disagree": 0}, "mean_difference": 0.42, "mean_absolute_difference_as_percent_of_the_mean_size": 23.1, "mean_absolute_difference_in_changes_between_members_as_percent_of_their_mean_size": 15.0}, "RPBE-D3 against r²SCAN+rVV10": {"on_each_member's_sign": {"agree": 3, "disagree": 0}, "on_each_pair's_order": {"agree": 3, "disagree": 0}, "mean_difference": 0.417, "mean_absolute_difference_as_percent_of_the_mean_size": 22.9, "mean_absolute_difference_in_changes_between_members_as_percent_of_their_mean_size": 27.9}, "HSE06-D3 against r²SCAN+rVV10": {"on_each_member's_sign": {"agree": 3, "disagree": 0}, "on_each_pair's_order": {"agree": 3, "disagree": 0}, "mean_difference": -0.0167, "mean_absolute_difference_as_percent_of_the_mean_size": 5.7, "mean_absolute_difference_in_changes_between_members_as_percent_of_their_mean_size": 11.7}, "ωB97M-V against r²SCAN+rVV10": {"on_each_member's_sign": {"agree": 3, "disagree": 0}, "on_each_pair's_order": {"agree": 3, "disagree": 0}, "mean_difference": -0.0933, "mean_absolute_difference_as_percent_of_the_mean_size": 5.1, "mean_absolute_difference_in_changes_between_members_as_percent_of_their_mean_size": 8.5}}}]}